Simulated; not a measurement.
{"material": "amorphous Si₄₇La₃₃Sr₂₀ oxide", "family": "silicate, aluminate and oxynitride glasses", "design": {"Al": 0, "Mg": 0, "Sr": 20, "La": 33, "Y": 0, "Sc": 0, "Ta": 0, "Ti": 0, "nitrogen": 0}, "nominal_atomic_percent": {"Si": 17.84, "La": 12.52, "Sr": 7.59, "O": 62.05}, "method": "One small cell of this glass, which a learned potential quenched from the melt. r²SCAN in the DFT code relaxed the atoms without spin, in a cell whose volume the potential had set, and HSE06 was run on the result. A gap lies between a cell's highest filled and lowest empty levels at Γ, so tail and defect states count. The formation energy is from the elements' crystals and O₂ and N₂ molecules, with no correction. The quench is many orders of magnitude faster than any real melt's, and the glass has no hydrogen or pores, so a deposited film may be denser or lighter. This composition may crystallise or unmix when it is really melted.", "check_against_measurements": "None of these values has been checked against measurements.", "atoms_in_the_cell": {"La": 10, "O": 51, "Si": 15, "Sr": 6}, "shows_crystalline_order": false, "formation_energy_ev_per_atom": -3.314, "r2scan_gap_ev": 4.773, "hse06_gap_ev": 5.892, "relaxation": {"converged": true, "steps": 7, "energy_change_ev": -0.091, "largest_force_left_ev_per_angstrom": 0.057}, "structure_from_the_learned_potential": {"cubic_cell_side_angstrom": 10.716, "positions_angstrom": {"La": [[4.941, 3.915, 1.16], [7.345, 1.173, 10.045], [2.06, 7.121, 1.154], [4.559, 8.986, 4.937], [10.555, 1.887, 4.12], [8.866, 9.008, 3.191], [7.235, 3.128, 6.618], [10.282, 1.414, 8.012], [9.008, 4.609, 1.651], [2.242, 4.355, 9.35]], "O": [[8.371, 1.14, 6.166], [6.366, 9.854, 6.25], [6.607, 5.491, 8.19], [8.476, 3.227, 3.58], [5.294, 4.563, 6.178], [10.46, 2.657, 1.65], [2.109, 2.848, 4.89], [0.318, 10.313, 3.588], [8.047, 9.0, 0.933], [5.722, 7.711, 1.547], [5.826, 9.844, 10.592], [3.103, 2.258, 7.387], [7.885, 6.419, 2.538], [2.985, 9.098, 7.257], [4.002, 2.604, 9.93], [2.169, 6.745, 3.843], [5.036, 10.517, 3.209], [6.38, 7.786, 4.087], [3.905, 0.976, 5.179], [3.416, 0.227, 9.036], [8.413, 0.65, 3.175], [0.124, 8.777, 1.478], [1.27, 0.744, 6.098], [6.785, 7.497, 9.844], [6.843, 4.946, 0.126], [5.325, 5.512, 2.944], [0.125, 4.981, 7.787], [0.84, 10.055, 8.535], [1.219, 0.533, 1.22], [8.191, 10.252, 8.213], [8.713, 5.026, 6.178], [8.309, 2.589, 8.626], [8.883, 5.829, 9.593], [5.31, 7.199, 6.698], [10.309, 7.497, 4.406], [9.678, 0.776, 10.517], [3.888, 5.487, 8.263], [0.197, 5.733, 2.453], [4.07, 2.225, 2.661], [0.878, 2.386, 9.927], [9.974, 7.493, 7.874], [6.226, 2.0, 4.153], [2.544, 9.293, 2.359], [3.074, 5.111, 0.629], [6.998, 2.336, 1.551], [2.706, 8.734, 10.013], [5.628, 1.442, 8.211], [0.509, 5.16, 5.112], [8.873, 9.363, 5.726], [10.294, 2.989, 6.236], [0.67, 6.299, 9.934]], "Si": [[6.328, 6.776, 2.805], [10.242, 4.584, 6.274], [10.28, 6.205, 8.761], [0.592, 6.324, 3.925], [7.24, 5.909, 9.635], [5.155, 5.706, 7.323], [4.089, 1.67, 8.597], [2.562, 1.692, 5.892], [1.059, 9.894, 2.209], [0.188, 1.627, 0.482], [7.523, 1.988, 3.077], [4.775, 1.282, 3.772], [2.397, 9.634, 8.695], [6.602, 8.536, 0.448], [7.895, 10.36, 6.572]], "Sr": [[3.505, 4.77, 4.505], [5.308, 9.133, 8.311], [0.593, 8.998, 6.122], [9.832, 9.02, 9.934], [7.84, 7.209, 6.147], [3.798, 0.071, 0.955]]}}, "structure_relaxed_by_dft": {"cubic_cell_side_angstrom": 10.716, "positions_angstrom": {"La": [[4.922, 3.924, 1.168], [7.374, 1.162, 10.075], [2.024, 7.12, 1.151], [4.62, 9.037, 4.959], [10.571, 1.899, 4.108], [8.865, 9.038, 3.162], [7.195, 3.081, 6.66], [10.305, 1.415, 8.043], [8.976, 4.603, 1.632], [2.248, 4.356, 9.328]], "O": [[8.391, 1.137, 6.171], [6.39, 9.865, 6.272], [6.568, 5.46, 8.208], [8.507, 3.249, 3.6], [5.3, 4.563, 6.156], [10.453, 2.633, 1.66], [2.135, 2.859, 4.881], [0.318, 10.321, 3.591], [8.032, 9.039, 0.907], [5.711, 7.728, 1.518], [5.807, 9.827, 10.561], [3.112, 2.267, 7.385], [7.862, 6.446, 2.49], [3.007, 9.084, 7.268], [4.026, 2.626, 9.914], [2.095, 6.757, 3.867], [5.073, 10.541, 3.209], [6.385, 7.811, 4.053], [3.948, 1.004, 5.182], [3.428, 0.232, 9.036], [8.414, 0.672, 3.174], [0.117, 8.793, 1.494], [1.324, 0.714, 6.074], [6.801, 7.483, 9.838], [6.821, 4.95, 0.144], [5.282, 5.552, 2.925], [0.131, 4.953, 7.809], [0.849, 10.046, 8.519], [1.241, 0.533, 1.232], [8.219, 10.262, 8.226], [8.692, 4.975, 6.25], [8.321, 2.58, 8.662], [8.861, 5.779, 9.581], [5.339, 7.197, 6.682], [10.218, 7.468, 4.422], [9.704, 0.764, 10.52], [3.839, 5.516, 8.183], [0.156, 5.736, 2.462], [4.077, 2.25, 2.679], [0.898, 2.386, 9.944], [9.954, 7.464, 7.875], [6.246, 2.03, 4.159], [2.536, 9.278, 2.38], [3.055, 5.123, 0.597], [7.024, 2.39, 1.573], [2.691, 8.735, 10.018], [5.641, 1.463, 8.186], [0.454, 5.15, 5.123], [8.89, 9.361, 5.73], [10.333, 2.956, 6.255], [0.639, 6.288, 9.949]], "Si": [[6.308, 6.794, 2.774], [10.227, 4.548, 6.306], [10.258, 6.178, 8.764], [0.526, 6.319, 3.939], [7.221, 5.885, 9.635], [5.15, 5.706, 7.294], [4.101, 1.672, 8.591], [2.584, 1.7, 5.883], [1.063, 9.903, 2.217], [0.203, 1.625, 0.49], [7.546, 2.024, 3.091], [4.805, 1.31, 3.768], [2.404, 9.631, 8.692], [6.6, 8.542, 0.423], [7.93, 10.357, 6.586]], "Sr": [[3.48, 4.792, 4.523], [5.303, 9.081, 8.323], [0.612, 8.973, 6.112], [9.839, 9.01, 9.924], [7.879, 7.167, 6.088], [3.785, 0.03, 0.944]]}}, "run_times": ["a learned potential's quench at 7 K/ps in LAMMPS, 4 melts to a run, 4 runs (398 to 401 atoms): 2,391 to 3,772 s each on 4 vCPUs (AMD EPYC, Intel Xeon).", "a learned potential's quench of 6 small cells in LAMMPS (79 atoms): 238 s on 4 vCPUs (AMD EPYC).", "r²SCAN relaxation, 6 runs (79 to 82 atoms): 37 to 102 s each on 16 vCPUs (AMD EPYC, Intel Xeon).", "r²SCAN single point, 6 runs (79 to 82 atoms): 9 to 12 s each on 16 vCPUs (AMD EPYC, Intel Xeon).", "HSE06 single point, 6 runs (79 to 82 atoms): 14 to 31 s each on 16 vCPUs (AMD EPYC, Intel Xeon)."]}